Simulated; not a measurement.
{"material": "P6/mmm YSi₂(10-10) on F-43m CdS(110)", "family": "metals on semiconductors and insulators", "design": {"substrate": "CdS F-43m", "film": "YSi2 P6/mmm", "fit": 1}, "method": "One abrupt interface between two stoichiometric slabs in vacuum, at 0 K, with the film strained to the substrate. Each crystal was relaxed beforehand in r²SCAN+rVV10 in VASP. The learned potential PET-MAD ranked its faces and endings, and with D3 chose the arrangement, and but for a ferromagnet set the film's thinning and inner displacements and each slab's far face, which DFT holds as they are. r²SCAN+rVV10 in our DFT code (PAW, 480 eV, dipole correction) relaxed up to 6 Å on each side of the interface, and the same atoms of each slab alone, for up to three pairs of endings. The values are those of the pair with the highest work of separation less what its two cuts cost in the potential. Band edges are those of the unstrained bulk crystals in HSE06, plus any spin–orbit shift from r²SCAN in VASP, lined up by the atoms' potentials in each slab's middle, and followed to the interface along any field there.", "check_against_measurements": {"summary": "The barriers were compared with published measurements on 249 pairs, whatever face was measured and with a pair's two barriers related by its measured gap, and were 0.45 eV off for electrons and 0.53 for holes (root mean square), with the largest misses on wide gaps. Their differences between two substrates under one metal beat predicting none, though for electrons only narrowly without the gaps of over 5 eV, but those between two metals on one substrate didn't: they were 0.44 eV off against 0.38, though 70% of those measured at 0.2 eV or more had the right sign. The works were compared with those of 62 pairs, mostly from liquid drops on ceramics or glass and then raised by 28% (the median by which the solid metals' calculated surface energies exceed their liquids' measured surface tensions), and were 0.76 J/m² too high on average, most of all on nitrides, SiC and diamond, and their differences were worse than predicting none (1.04 against 0.54 J/m²). The dipole is unchecked. Where two metals' barriers were calculated to differ by 0.65 eV or more, the measured difference was typically a third of that, so a ranking of metals is the calculation's, and may not hold in real contacts. The 25 electron barriers that were calculated at 0.6 eV or less, with 1.5 eV or more for holes, were 0.5 eV too low on average. About a fifth of the library was added after this comparison: most of its magnets, ordered alloys and semimetals, every crystal of over 24 atoms, and those with Pr, Nd or a noble gas. Eleven electron barriers with those metals, seven of them Cr's, were then 0.77 eV off, or 0.43 without Cr on BN, which was 2.2 eV too low. Three more were stopped unfinished.", "properties": {"electron barrier": {"bar": "missed, with an error in a change of substrate of 0.63 eV, against a bar of 0.40 and 1.31 for predicting no change", "least_change_taken_as_resolved": "0.65 eV"}, "hole barrier": {"bar": "missed, with an error in a change of substrate of 0.80 eV, against a bar of 0.40 and 1.71 for predicting no change", "least_change_taken_as_resolved": "0.8 eV"}}, "failed": {"a barrier's change between two metals on one substrate": "an error of 0.44 eV, against a bar of 0.40 and 0.38 for predicting no change", "work of separation": "an error in a change of 1.04 J/m², against a bar of 0.45 and 0.54 for predicting no change"}}, "known_limit": "Against measurements of liquid metals on crystals with a gap, this method's works of separation did worse than predicting no change. They are those of ideal, clean faces, and can be many times the measured ones, above all on diamond, SiC and nitrides. Our DFT code often warns that a k-mesh, which is shifted off Γ, lacks the crystal's symmetry. For 107 bulk crystals with that warning, the HSE06 gaps were within 0.1 eV of VASP's. Its effect on the slabs is untested.", "warnings": ["Nothing tests whether the two crystals would react, or whether this interface could be grown. Other faces, endings or oxygen contents can give very different values."], "caution": "Some of these results are doubtful; see the notes after them.", "substrate": {"formula": "CdS", "space_group": "F-43m", "lattice_lengths_A": [5.862, 5.862, 5.862], "face": "(110)", "cells_in_the_ending": 1, "outer_planes_before_relaxing": "CdS, CdS at 2.1 Å", "hse06_gap_eV": 2.11, "spin_orbit_coupling_included": true, "bare_ionisation_energy_eV": 6.69, "bare_electron_affinity_eV": 4.58}, "film": {"formula": "YSi2", "space_group": "P6/mmm", "lattice_lengths_A": [4.067, 4.067, 3.975], "face": "(10-10)", "cells_in_the_ending": 1, "outer_planes_before_relaxing": "Si, Y at 1.2 Å, Si at 2.3 Å", "bare_work_function_eV": 4.6}, "fit": "3 cells of YSi₂(10-10) on 2 of CdS(110), with [1-210] along [1-10], in 48.6 Å² and 80 atoms; the film is strained by +1.9% and −1.7% in the plane and −0.5% along its normal", "values": {"electron_barrier_eV": 0.23, "hole_barrier_eV": 1.88, "work_of_separation_J_per_m2": 0.7, "shortest_distance_across_A": 2.55, "interface_dipole_eV": -0.22}, "standard_errors": {"electron_barrier_eV": 0.2, "hole_barrier_eV": 0.2}, "definitions": {"electron_barrier_eV": "The substrate's conduction edge less the Fermi level.", "hole_barrier_eV": "The Fermi level less the substrate's valence edge.", "work_of_separation_J_per_m2": "The energy to part the interface into two relaxed slabs, with the film still strained.", "shortest_distance_across_A": "The shortest distance between an atom of the substrate and one of the film.", "interface_dipole_eV": "How far joining raises the film's levels against the substrate's, from where a common vacuum level puts them.", "standard_errors": "Rough allowances for tied endings, a field in a slab or charge in r²SCAN's bands. They aren't statistical, and leave out the method's own error."}, "search": ["the learned potential PET-MAD, with D3's dispersion, relaxed 32 placings, and has a work of separation of 0.74 J/m² for this one", "CdS ends, before relaxing and in one cell of its face, in CdS, CdS at 2.1 Å", "YSi₂ ends, before relaxing and in one cell of its face, in Si, Y at 1.2 Å, Si at 2.3 Å"], "other_endings": [], "bonding": "shortest distance across 2.55 Å (Si–Cd, the film's atom first); contacts within 1.17 times their covalent radii and 0.7 Å of both atoms' shortest: Si–Cd 4.1 per nm² at 2.55–2.64 Å, Y–S 4.1 per nm² at 2.72–2.84 Å", "structure": {"cell_A": [[4.145, 0.0, 0.0], [0.0, 11.724, 0.0], [0.0, 0.0, 50.4]], "symbols": "Cd S Cd S Cd S Cd S Cd S Cd S Cd S Cd S Cd S Cd S Cd S Cd S Cd S Cd S Cd S Cd S Cd S Cd S Cd S Cd S Cd S Cd S Si Y Si Si Y Si Si Y Si Si Y Si Si Y Si Si Y Si Si Y Si Si Y Si Si Y Si Si Y Si Si Y Si Si Y Si", "substrate_atoms": 44, "positions_from_the_learned_potential_A": [[0.01, 0.44, 7.98], [2.08, 1.59, 7.33], [2.08, 2.96, 9.43], [0.01, 4.42, 9.6], [0.0, 0.05, 11.66], [2.08, 1.51, 11.57], [2.07, 2.93, 13.68], [0.0, 4.4, 13.68], [0.0, 0.0, 15.75], [2.07, 1.47, 15.75], [2.07, 2.93, 17.82], [0.0, 4.4, 17.82], [0.0, 0.0, 19.89], [2.07, 1.47, 19.89], [2.07, 2.93, 21.97], [0.0, 4.4, 21.97], [4.14, 0.12, 23.93], [2.07, 1.57, 24.1], [2.06, 2.94, 26.26], [4.13, 4.43, 26.24], [4.13, 11.46, 28.04], [2.06, 1.18, 28.11], [0.01, 6.3, 7.98], [2.08, 7.45, 7.33], [2.08, 8.83, 9.43], [0.01, 10.28, 9.6], [0.0, 5.91, 11.66], [2.08, 7.37, 11.57], [2.07, 8.79, 13.68], [0.0, 10.26, 13.68], [0.0, 5.86, 15.75], [2.07, 7.33, 15.75], [2.07, 8.79, 17.82], [0.0, 10.26, 17.82], [0.0, 5.86, 19.89], [2.07, 7.33, 19.89], [2.07, 8.79, 21.97], [0.0, 10.26, 21.97], [4.14, 5.78, 24.05], [2.07, 7.24, 24.0], [2.06, 8.84, 25.92], [4.13, 10.24, 25.89], [4.13, 6.23, 28.0], [2.06, 7.69, 28.17], [2.05, 6.16, 43.07], [4.13, 4.21, 41.99], [2.06, 6.17, 40.79], [4.13, 6.17, 39.61], [2.06, 4.21, 38.41], [4.13, 6.16, 37.29], [2.06, 6.17, 36.14], [4.13, 4.22, 35.01], [2.06, 6.27, 33.79], [4.13, 6.3, 32.48], [2.06, 4.15, 31.92], [4.13, 5.26, 30.37], [2.05, 10.07, 43.07], [4.13, 8.12, 41.99], [2.06, 10.08, 40.79], [4.13, 10.07, 39.61], [2.06, 8.12, 38.41], [4.13, 10.07, 37.29], [2.06, 10.08, 36.14], [4.13, 8.14, 34.99], [2.07, 10.09, 33.74], [4.14, 10.26, 32.55], [2.05, 8.02, 30.9], [4.12, 10.0, 30.28], [2.05, 2.25, 43.07], [4.13, 0.3, 41.99], [2.06, 2.26, 40.79], [4.13, 2.26, 39.61], [2.06, 0.3, 38.41], [4.13, 2.25, 37.29], [2.06, 2.26, 36.14], [4.13, 0.27, 35.03], [2.06, 2.1, 33.85], [4.13, 2.1, 32.67], [2.05, 0.55, 30.75], [4.13, 2.75, 30.44]], "relaxed_positions_A": [[0.01, 0.44, 7.98], [2.08, 1.59, 7.33], [2.08, 2.96, 9.43], [0.01, 4.42, 9.6], [0.0, 0.05, 11.66], [2.08, 1.51, 11.57], [2.07, 2.93, 13.68], [0.0, 4.4, 13.68], [0.0, 0.0, 15.75], [2.07, 1.47, 15.75], [2.07, 2.93, 17.82], [0.0, 4.4, 17.82], [0.0, 0.0, 19.89], [2.07, 1.47, 19.89], [2.07, 2.93, 21.97], [0.0, 4.4, 21.97], [4.14, 0.12, 23.96], [2.07, 1.57, 24.1], [2.06, 2.98, 26.25], [4.14, 4.46, 26.23], [4.13, 11.47, 28.05], [2.06, 1.19, 28.07], [0.01, 6.3, 7.98], [2.08, 7.45, 7.33], [2.08, 8.83, 9.43], [0.01, 10.28, 9.6], [0.0, 5.91, 11.66], [2.08, 7.37, 11.57], [2.07, 8.79, 13.68], [0.0, 10.26, 13.68], [0.0, 5.86, 15.75], [2.07, 7.33, 15.75], [2.07, 8.79, 17.82], [0.0, 10.26, 17.82], [0.0, 5.86, 19.89], [2.07, 7.33, 19.89], [2.07, 8.79, 21.97], [0.0, 10.26, 21.97], [4.14, 5.8, 24.06], [2.07, 7.26, 24.01], [2.06, 8.83, 25.98], [4.13, 10.23, 25.89], [4.13, 6.26, 28.05], [2.06, 7.72, 28.25], [2.05, 6.14, 43.0], [4.13, 4.18, 41.92], [2.06, 6.14, 40.72], [4.13, 6.14, 39.54], [2.06, 4.18, 38.34], [4.13, 6.14, 37.22], [2.06, 6.14, 36.07], [4.13, 4.19, 35.0], [2.06, 6.23, 33.77], [4.13, 6.24, 32.41], [2.06, 4.09, 31.93], [4.13, 5.15, 30.34], [2.05, 10.04, 43.0], [4.13, 8.09, 41.92], [2.06, 10.05, 40.72], [4.13, 10.05, 39.54], [2.06, 8.09, 38.34], [4.13, 10.04, 37.22], [2.06, 10.05, 36.07], [4.13, 8.11, 34.93], [2.06, 10.04, 33.72], [4.13, 10.34, 32.48], [2.06, 8.09, 31.06], [4.13, 9.98, 30.23], [2.05, 2.23, 43.0], [4.13, 0.28, 41.92], [2.06, 2.23, 40.72], [4.13, 2.23, 39.54], [2.06, 0.28, 38.34], [4.13, 2.23, 37.22], [2.06, 2.23, 36.07], [4.13, 0.24, 34.99], [2.06, 2.0, 33.8], [4.13, 2.11, 32.68], [2.06, 0.56, 30.71], [4.13, 2.69, 30.44]], "largest_force_eV_per_A": 0.038}, "notes_on_the_results": {"warnings": ["The Fermi level has reached r²SCAN's own conduction band, whose carriers hold it back, so the barriers are less sure. The edges are read just behind the relaxed atoms."]}, "run_times": ["structure search with the learned potential PET-MAD and D3 (80 atoms): 105 s on 16 vCPUs (Intel Xeon).", "r²SCAN+rVV10 potentials and edges of a bulk crystal in our DFT code (2 atoms): 13 s on 16 vCPUs (Intel Xeon).", "HSE06 band edges of a bulk crystal in our DFT code (2 atoms): 7 s on 16 vCPUs (Intel Xeon).", "r²SCAN+rVV10 relaxation of a slab in our DFT code, 3 runs (36 to 80 atoms): 25 to 124 s each on 16 vCPUs (AMD EPYC).", "r²SCAN+rVV10 single point of a slab in our DFT code, 3 runs (36 to 80 atoms): 23 to 164 s each on 16 vCPUs (AMD EPYC)."]}